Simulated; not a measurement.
{"reaction": "MoH2(EtCp)2 + HCOOH → MoH2(EtCp)(HCOO) + EtCpH", "what": "Protolysis in the gas: the HCOO of HCOOH takes the place of EtCp on Mo, and that leaves with its H.", "abbreviations": {"EtCpH": "1-ethylcyclopentadiene, C7H10", "EtCp": "ethylcyclopentadienyl, C7H9", "HCOO": "formate"}, "about": "One reaction of two uncharged molecules in the gas. The first is a precursor for atomic layer or chemical vapour deposition, a fragment of one or the product of its earlier exchanges, and the other a co-reactant, etchant, by-product or radical that it may meet. Such reactions run where doses overlap, and are only analogues of those on a surface. The reaction was listed by rule, so the same pair may react faster in another way, and its molecules may never have been made. Each is taken as a monomer, though some, such as BH3 and many of Al's, dimerise. Formulas show which atoms are joined, and no multiple bonds.", "method": {"program": "PySCF 2.15.1, in Gaussian basis sets with density fitting. Elements beyond Kr have scalar-relativistic core potentials, and lighter ones no relativity.", "search": "The learned potential OrbMol-v2 searched each molecule's shapes, conformers and spins. It sought the path from random guesses with the bonds half made, and by drawing the free molecules together, and followed each saddle down on both sides. Isomers of one complex are taken to interconvert freely.", "structures": "The lowest few forms of each molecule and the lowest path's saddles were relaxed in ωB97X-D3(BJ), in def2-TZVP with def2-SVP on C and H. So were that path's intermediates, and the reactants' complex and the deepest one where the potential binds them by over 34 kJ/mol, in one whole spin. That functional also gave the harmonic vibrations (by finite differences), the dipoles, the Mayer bond orders and the Hirshfeld charges, whose free atoms are spherical, spin-restricted Hartree–Fock ones.", "energies": "Single points on those structures in def2-TZVPD, with no counterpoise correction. ωB97M-V is the main method, and each molecule has the spin that is lowest in it. Open shells are unrestricted, and so is a singlet saddle, pair's complex or molecule with a partly filled d shell, where ωB97X-D3(BJ) finds that lower. Those states were tested for stability only in that functional, from which the others start. The d⁰ molecules of Cr, Ru and Os were tested too, unless a doubt says otherwise, but are taken as open shells only where all four functionals prefer that by 8 kJ/mol or more, since exact exchange favours it. Other singlet molecules are restricted and untested. r²SCAN has no exact exchange, and usually puts barriers too low. Spin–orbit coupling is left out, but for the levels of free O, OH and halogen atoms, which are from separate first-order PBE0 runs in our DFT code.", "thermal_terms": "Ideal gases at 1 bar, of rigid rotors with unscaled harmonic vibrations, each in one conformer. The entropy of modes under about 100 cm⁻¹ is damped by Grimme's formula. All the methods share these terms.", "rates": "Transition-state theory from the free reactants over each saddle, with Eckart's tunnelling. That is in series with their meeting, as hard spheres 5 Å across, and with the products' parting, by detailed balance with such a meeting (or for a single product, with its falling apart at kT/h). They're forward rates, in the limit of high pressure, with any complex in a steady state. An error of 10 kJ/mol changes one eightfold at 300 °C. The shared entropies' error can be tenfold too, and isn't in the spread."}, "known_errors": ["Against measurements on small molecules, ωB97M-V missed three of our five marks. Its reaction enthalpies are off by 7 kJ/mol on average (8%) in 27 cases with no transition metal, which passed, and by 20 (24%) in 14 with one, which missed. Its 16 rates of abstraction are off threefold on average, which passed. Its 12 other rates are off twentyfold, and their changes between like cases by 106%, which missed. The worst are its only two of transition metals: Ti(NMe2)4 with NH3 is ten million times too slow, for no known reason, and Fe(CO)4 with H2, which changes spin, 20,000 times too fast. Its 20 activation energies are off by 7 kJ/mol (42%), which missed. In that order CCSD(T), which lacks that Ti case, is off by 6%, 16%, elevenfold, eightfold and 21%. Four more cases have no calculated rate. Nearly all the rates are of silanes and germanes, and none is of Mo, W, Ru, Rh or Ir, nor of an exchange between centres, a silylation, an addition to an oxo or a transfer of O.", "In 47 random cases with a rate, most of them small, a separate search from other random starts gave one over ten times higher in 1 (2%), by 300,000 times, and over ten times lower in 2.", "DFT refines only the potential's lowest saddle for a stage, unless that fails. "], "molecules": {"MoH2(EtCp)2": {"spin": "singlet", "reacting_bonds": ["Mo–C 2.22 Å, order 0.54; summed over that group's 5 donor atoms, 2.37"], "charges_e": ["Mo +0.35"], "dipole_D": 0.99, "symmetry_number": 1}, "HCOOH": {"spin": "singlet", "reacting_bonds": ["H–O 0.97 Å, order 0.95"], "dipole_D": 1.52, "symmetry_number": 1}, "MoH2(EtCp)(HCOO)": {"spin": "singlet", "other_spins_over_it_kJ_mol": {"triplet": {"ωB97M-V": 1.2, "PW6B95-D3(BJ)": 12.1, "PBE0-D3(BJ)": 2.0, "r²SCAN-D4": 1.6}}, "reacting_bonds": ["Mo–O 2.10 Å, order 0.52; summed over that group's 2 donor atoms, 0.88"], "charges_e": ["Mo +0.46"], "dipole_D": 2.33, "symmetry_number": 1}, "EtCpH": {"spin": "singlet", "reacting_bonds": ["H–C 1.11 Å, order 0.92"], "dipole_D": 0.76, "symmetry_number": 1}}, "reaction_enthalpy_at_298_K_kJ_mol": {"ωB97M-V": 147.7, "PW6B95-D3(BJ)": 154.6, "PBE0-D3(BJ)": 157.4, "r²SCAN-D4": 136.1, "range": "21.3 kJ/mol, 14% of their mean size", "signs": "agree"}, "of_which_zero_point_kJ_mol": -6.4, "reaction_entropy_at_298_K_J_mol_K": 34.3, "ωB97M-V_reaction_free_energy_at_1_bar_kJ_mol": {"100 °C": 134.9, "200 °C": 131.5, "300 °C": 128.1, "400 °C": 124.7}, "paths": [{"whole_spin": "singlet", "tries": 200, "path": "The lowest found. A lower one may exist.", "stages": [{"imaginary_mode_cm-1": "233i", "enthalpy_over_the_free_reactants_at_298_K_kJ_mol": {"ωB97M-V": 137.7, "PW6B95-D3(BJ)": 127.4, "PBE0-D3(BJ)": 126.7, "r²SCAN-D4": 111.5, "range": "26.2 kJ/mol, 21% of their mean size", "signs": "agree"}, "of_which_zero_point_kJ_mol": 1.1, "entropy_at_298_K_J_mol_K": -178.8, "parting": ["Mo–C 2.20 Å, order 0.71; summed over that group's 5 donor atoms, 2.40", "H–O 1.96 Å, order 0.00"], "forming": ["Mo–O 2.97 Å, order 0.16", "H–C 1.13 Å, order 0.85"], "charge_on_the_first_reactants_atoms_e": 0.54, "structure_Å": "Mo 0.00 0.00 0.00; C -3.98 0.19 -0.56; H -4.97 0.47 -0.15; H -3.53 -0.57 0.11; H -4.15 -0.29 -1.54; C -3.08 1.41 -0.67; H -3.01 1.93 0.30; H -3.53 2.14 -1.38; C -1.69 1.11 -1.16; C -1.27 0.01 -1.95; H -1.87 -0.86 -2.19; C 0.11 0.16 -2.26; H 0.70 -0.59 -2.80; C 0.55 1.39 -1.69; H 1.55 1.83 -1.78; C -0.55 1.97 -1.00; H -0.55 2.94 -0.50; C -0.43 0.39 3.94; H -1.01 0.22 4.86; H -1.03 1.01 3.26; H 0.47 0.95 4.22; C -0.08 -0.94 3.28; H 0.52 -1.56 3.98; H -1.00 -1.52 3.07; C 0.70 -0.83 2.00; C 1.63 0.18 1.66; H 1.82 1.08 2.24; C 2.23 -0.14 0.41; H 2.96 0.48 -0.11; C 1.71 -1.38 -0.04; H 1.95 -1.90 -0.97; C 0.87 -2.00 1.06; H 1.25 -2.93 1.50; H -1.36 -0.05 0.99; H -0.04 1.33 0.96; O 0.93 -2.81 -2.66; C -0.11 -3.20 -2.10; H -0.52 -4.20 -2.42; O -0.78 -2.61 -1.20; H -0.12 -2.30 0.62"}], "lowest_complexes_found": [{"what": "the reactants' complex", "enthalpy_over_the_free_reactants_at_298_K_kJ_mol": {"ωB97M-V": -41.3, "PW6B95-D3(BJ)": -39.8, "PBE0-D3(BJ)": -42.6, "r²SCAN-D4": -41.5, "range": "2.8 kJ/mol, 7% of their mean size", "signs": "agree"}, "entropy_at_298_K_J_mol_K": -160.6, "parting": ["Mo–C 2.23 Å, order 0.55; summed over that group's 5 donor atoms, 2.41", "H–O 1.00 Å, order 0.86"], "forming": ["Mo–O 3.66 Å, order 0.00", "H–C 2.79 Å, order 0.00"], "charge_on_the_first_reactants_atoms_e": 0.07}]}], "rates": {"°C": [100, 200, 300, 400], "log10_rate_constant_cm3_per_molecule_and_s": {"ωB97M-V": [-35.1, -30.9, -28.1, -26.2], "PW6B95-D3(BJ)": [-33.6, -29.7, -27.2, -25.4], "PBE0-D3(BJ)": [-33.5, -29.7, -27.1, -25.3], "r²SCAN-D4": [-31.4, -28.0, -25.7, -24.1], "range": [3.7, 2.9, 2.4, 2.1]}, "ωB97M-V_log10_chance_per_collision": [-25.6, -21.5, -18.8, -16.8], "ωB97M-V_limited_at_300_°C_by": "a saddle", "ωB97M-V_tunnelling_factor_at_the_highest_saddle": [1.0, 1.0, 1.0, 1.0]}, "run_times": ["search over shapes, conformers and spins, with the learned potential OrbMol-v2 (35 atoms): 283 s on 16 vCPUs (Intel Xeon).", "ωB97X-D3(BJ) relaxations and vibrations, and single points in four functionals, in PySCF, 2 runs (23 to 35 atoms): 4,807 to 8,254 s each on 16 vCPUs (AMD EPYC).", "search over shapes, conformers and spins, with the learned potential OrbMol-v2, 3 runs (5 to 23 atoms): 21 to 260 s each on 4 vCPUs (AMD EPYC).", "ωB97X-D3(BJ) relaxations and vibrations, and single points in four functionals, in PySCF, 2 runs (5 to 17 atoms): 63 to 633 s each on 4 vCPUs (AMD EPYC).", "search for a reaction's path, with the learned potential OrbMol-v2, 2 runs (40 atoms): 5,773 to 5,806 s each on 16 vCPUs (AMD EPYC).", "ωB97X-D3(BJ) saddle search and vibrations, and single points in four functionals, in PySCF (40 atoms): 14,597 s on 16 vCPUs (AMD EPYC).", "ωB97X-D3(BJ) relaxation of a complex, its vibrations, and single points in four functionals, in PySCF (40 atoms): 18,631 s on 16 vCPUs (Intel Xeon)."]}